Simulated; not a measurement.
{"formula": "Rb6CaO4", "space_group": "P6_3mc", "property": "band gap", "method": {"name": "HSE06, without phonons or spin–orbit coupling, but for the values that name the coupling", "program": "dft", "known_error": "In our tests on 150 semiconductors to which it gave 1 to 4 eV, HSE06 missed the measured gap by 0.3 eV on average, and was up to about 1 eV too narrow in ionic ones."}, "structure": {"cell": {"a": 9.153, "c": 6.943}, "sites": [["Rb", "6c", 0.1402, 0.8598, 0], ["Rb", "6c", 0.4631, 0.5369, 0.321], ["Ca", "2b", "1/3", "2/3", 0.7217], ["O", "2b", "1/3", "2/3", 0.0431], ["O", "6c", 0.197, 0.803, 0.6154]], "relaxed_in": "r²SCAN", "starting_structure": "a guess, made by putting other elements into another crystal's structure, and relaxing or resizing it with learned potentials"}, "values": {"band_gap_eV": 2.84, "gap_type": "direct", "valence_top_at": "Γ", "conduction_bottom_at": "Γ", "least_direct_gap_eV": 2.84, "band_gap_with_spin_orbit_eV": 2.84}, "ground_state": {"method": "r²SCAN", "program": "dft", "energy_above_hull_meV_per_atom": 0, "band_gap_eV": 2.03, "magnetic_order": "none"}, "notes_on_the_results": {"notes": ["Spin–orbit coupling doesn't change the gap in r²SCAN on this structure, and so is taken not to change HSE06's."]}, "run_times": {"this_property": ["HSE06 single point with band energies (22 atoms, 36 k-points, bands at 2 k-points): 92 s on 16 vCPUs (Intel Xeon).", "r²SCAN+SOC single point with band energies (22 atoms, 36 k-points, with a search for the band edges over many further k-points): 2.0 min on 16 vCPUs (Intel Xeon).", "Together these used 56 vCPU-minutes.", "Of these, the runs added for a study of the band edges with spin–orbit coupling (methods run: r²SCAN+SOC) used 32 vCPU-minutes.", "A calculation may also rest on runs that weren't added for it."]}}